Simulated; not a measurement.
{"series": "On bare CaO(100), MCl₄ converts the oxide: one Ca atom leaves with Cl ligands, and the rest of the reagent stays", "what_changes": "the central atom M", "about": "These values are gathered from the members' own records, and the series may have further members that aren't given here. A pair of members is compared in the methods that have both. The methods disagree on it if two put it in opposite orders, each by more than any stated margin, and it's otherwise too close to tell if one is within that margin. Signs are counted likewise. A percentage is null where the mean size is within the margin. Agreement between methods doesn't show that they're right.", "quantities": [{"quantity": "the energy of the conversion, in eV", "methods_and_checks": ["A model of a step in thermal atomic layer etching. Materials and reagents are varied systematically, so this pair needn't be a known or workable etch. Each value is the energy of its equation's right side less the left, so a large positive one is a very unfavourable step. What isn't in square brackets is a gas. Each gas is the one written molecule, though some would condense or form dimers, as those of Al and Ga do strongly. A conversion counts from the free reagent and the bare surface, so it includes the binding of all that stays. The merely adsorbed reagent may lie far lower, so a negative value doesn't show that the oxide is etched. Plane-wave PAW DFT, with no zero-point terms. Learned potentials proposed the structures, r²SCAN+rVV10 converged them, and any other method is a single point on those. RPBE has no dispersion term, so can put a state that dispersion binds, as it does a large adsorbed molecule, far too high. This sort of step hasn't been checked against measurements on surfaces. With two or more ligands on the atom, one search alone can miss a far lower form. "], "members": [{"member": "Hf", "note": "[surface] + HfCl₄ → [converted surface, 2 Cl] + CaCl₂.", "r²SCAN+rVV10": -2.37, "HSE06-D3(BJ)": -2.59, "rev-vdW-DF2": -2.0, "RPBE": -1.94, "ωB97M-V": -2.67}, {"member": "Si", "note": "[surface] + SiCl₄ → [converted surface, 2 Cl] + CaCl₂.", "r²SCAN+rVV10": -2.79, "HSE06-D3(BJ)": -3.01, "rev-vdW-DF2": -2.37, "RPBE": -2.53, "ωB97M-V": -2.97}, {"member": "Ti", "note": "[surface] + TiCl₄ → [converted surface, 2 Cl] + CaCl₂.", "r²SCAN+rVV10": -2.17, "HSE06-D3(BJ)": -2.48, "rev-vdW-DF2": -1.81, "RPBE": -1.98, "ωB97M-V": -2.45}, {"member": "Zr", "note": "[surface] + ZrCl₄ → [converted surface, 2 Cl] + CaCl₂.", "r²SCAN+rVV10": -2.26, "HSE06-D3(BJ)": -2.55, "rev-vdW-DF2": -1.93, "RPBE": -1.85, "ωB97M-V": -2.6}], "agreement": {"margin": 0.03, "all methods but RPBE": {"on_each_member's_sign": {"agree": 4, "disagree": 0}, "on_each_pair's_order": {"agree": 6, "disagree": 0}}, "all methods": {"on_each_member's_sign": {"agree": 4, "disagree": 0}, "on_each_pair's_order": {"agree": 4, "disagree": 2}}, "HSE06-D3(BJ) against r²SCAN+rVV10": {"on_each_member's_sign": {"agree": 4, "disagree": 0}, "on_each_pair's_order": {"agree": 6, "disagree": 0}, "mean_difference": -0.26, "mean_absolute_difference_as_percent_of_the_mean_size": 10.8, "mean_absolute_difference_in_changes_between_members_as_percent_of_their_mean_size": 17.3}, "rev-vdW-DF2 against r²SCAN+rVV10": {"on_each_member's_sign": {"agree": 4, "disagree": 0}, "on_each_pair's_order": {"agree": 6, "disagree": 0}, "mean_difference": 0.37, "mean_absolute_difference_as_percent_of_the_mean_size": 15.4, "mean_absolute_difference_in_changes_between_members_as_percent_of_their_mean_size": 14.2}, "ωB97M-V against r²SCAN+rVV10": {"on_each_member's_sign": {"agree": 4, "disagree": 0}, "on_each_pair's_order": {"agree": 6, "disagree": 0}, "mean_difference": -0.275, "mean_absolute_difference_as_percent_of_the_mean_size": 11.5, "mean_absolute_difference_in_changes_between_members_as_percent_of_their_mean_size": 25.4}, "RPBE against r²SCAN+rVV10": {"on_each_member's_sign": {"agree": 4, "disagree": 0}, "on_each_pair's_order": {"agree": 4, "disagree": 2}, "mean_difference": 0.323, "mean_absolute_difference_as_percent_of_the_mean_size": 13.5, "mean_absolute_difference_in_changes_between_members_as_percent_of_their_mean_size": 44.2}}}]}